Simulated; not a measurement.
{"material": "I4/mmm In(101) on I-42d CdGeAs₂(101)", "family": "metals on semiconductors and insulators", "design": {"substrate": "CdGeAs2", "film": "In", "fit": 1}, "method": "One abrupt interface between two stoichiometric slabs in vacuum, at 0 K, with the film strained to the substrate. Each crystal was relaxed beforehand in r²SCAN+rVV10 in VASP. The learned potential PET-MAD ranked its faces and endings, and with D3 chose the arrangement, and but for a ferromagnet set the film's thinning and inner displacements and each slab's far face, which DFT holds as they are. r²SCAN+rVV10 in our DFT code (PAW, 480 eV, dipole correction) relaxed up to 6 Å on each side of the interface, and the same atoms of each slab alone, for up to three pairs of endings. The values are those of the pair with the highest work of separation less what its two cuts cost in the potential. Band edges are those of the unstrained bulk crystals in HSE06, plus any spin–orbit shift from r²SCAN in VASP, lined up by the atoms' potentials in each slab's middle, and followed to the interface along any field there.", "check_against_measurements": {"summary": "The barriers were compared with published measurements on 249 pairs, whatever face was measured and with a pair's two barriers related by its measured gap, and were 0.45 eV off for electrons and 0.53 for holes (root mean square), with the largest misses on wide gaps. Their differences between two substrates under one metal beat predicting none, though for electrons only narrowly without the gaps of over 5 eV, but those between two metals on one substrate didn't: they were 0.44 eV off against 0.38, though 70% of those measured at 0.2 eV or more had the right sign. The works were compared with those of 62 pairs, mostly from liquid drops on ceramics or glass and then raised by 28% (the median by which the solid metals' calculated surface energies exceed their liquids' measured surface tensions), and were 0.76 J/m² too high on average, most of all on nitrides, SiC and diamond, and their differences were worse than predicting none (1.04 against 0.54 J/m²). The dipole is unchecked. Where two metals' barriers were calculated to differ by 0.65 eV or more, the measured difference was typically a third of that, so a ranking of metals is the calculation's, and may not hold in real contacts. The 25 electron barriers that were calculated at 0.6 eV or less, with 1.5 eV or more for holes, were 0.5 eV too low on average. About a fifth of the library was added after this comparison: most of its magnets, ordered alloys and semimetals, every crystal of over 24 atoms, and those with Pr, Nd or a noble gas. Eleven electron barriers with those metals, seven of them Cr's, were then 0.77 eV off, or 0.43 without Cr on BN, which was 2.2 eV too low. Three more were stopped unfinished.", "properties": {"electron barrier": {"bar": "missed, with an error in a change of substrate of 0.63 eV, against a bar of 0.40 and 1.31 for predicting no change", "least_change_taken_as_resolved": "0.65 eV"}, "hole barrier": {"bar": "missed, with an error in a change of substrate of 0.80 eV, against a bar of 0.40 and 1.71 for predicting no change", "least_change_taken_as_resolved": "0.8 eV"}}, "failed": {"a barrier's change between two metals on one substrate": "an error of 0.44 eV, against a bar of 0.40 and 0.38 for predicting no change", "work of separation": "an error in a change of 1.04 J/m², against a bar of 0.45 and 0.54 for predicting no change"}}, "warnings": ["CdGeAs₂'s bare levels, and so the dipole, are those of its partly filled plane, and may be far from a real surface's.", "Nothing tests whether the two crystals would react, or whether this interface could be grown. Other faces, endings or oxygen contents can give very different values."], "caution": "Some of these results are doubtful; see the notes after them.", "substrate": {"formula": "CdGeAs2", "space_group": "I-42d", "face": "(101)", "cells_in_the_ending": 2, "outer_planes_before_relaxing": "Cd, As at 0.7 Å, Cd at 1.3 Å, As₂ at 2.1 Å", "hse06_gap_eV": 0.45, "spin_orbit_coupling_included": true, "bare_ionisation_energy_eV": 4.88, "bare_electron_affinity_eV": 4.42}, "film": {"formula": "In", "space_group": "I4/mmm", "face": "(101)", "cells_in_the_ending": 1, "outer_planes_before_relaxing": "In, In at 2.7 Å", "bare_work_function_eV": 3.93}, "fit": "8 cells of In(101) on 2 of CdGeAs₂(101), with [10-1] along [010], in 76.0 Å² and 120 atoms; the film is strained by +3.4% and −3.6% in the plane and +0.7% along its normal", "values": {"electron_barrier_eV": 0.04, "hole_barrier_eV": 0.41, "work_of_separation_J_per_m2": 0.85, "shortest_distance_across_A": 2.69, "interface_dipole_eV": -0.53}, "standard_errors": {"electron_barrier_eV": 0.2, "hole_barrier_eV": 0.2}, "definitions": {"electron_barrier_eV": "The substrate's conduction edge less the Fermi level.", "hole_barrier_eV": "The Fermi level less the substrate's valence edge.", "work_of_separation_J_per_m2": "The energy to part the interface into two relaxed slabs, with the film still strained.", "shortest_distance_across_A": "The shortest distance between an atom of the substrate and one of the film.", "interface_dipole_eV": "How far joining raises the film's levels against the substrate's, from where a common vacuum level puts them.", "standard_errors": "Rough allowances for tied endings, a field in a slab or charge in r²SCAN's bands. They aren't statistical, and leave out the method's own error."}, "search": ["the learned potential PET-MAD, with D3's dispersion, relaxed 32 placings, and has a work of separation of 0.87 J/m² for this one", "CdGeAs₂(101) is made neutral by a partly filled outer plane, and ends, before relaxing and in 2 cells of its face, in Cd, As at 0.7 Å, Cd at 1.3 Å, As₂ at 2.1 Å"], "other_endings": [], "bonding": "shortest distance across 2.69 Å (In–Ge, the film's atom first); contacts within 1.17 times their covalent radii and 0.7 Å of both atoms' shortest: In–Ge 1.3 per nm² at 2.69 Å, In–As 6.6 per nm² at 2.70–3.03 Å, In–Cd 9.2 per nm² at 2.91–3.19 Å", "structure": {"cell_A": [[5.96, 0.0, 0.0], [0.0, 12.745, 0.0], [0.0, 0.0, 51.84]], "symbols": "Cd As Cd As As Ge Ge As As Ge Ge As As Cd Cd As As Cd Cd As As Ge Ge As As Ge Ge As As Cd Cd As As Cd Cd As As Ge Ge As As Ge Ge As As Cd Cd As As Cd Cd As As Ge Ge As As Ge Ge As As Cd Cd As As Cd Cd As As Ge Ge As As Ge Ge As As Cd As Cd In In In In In In In In In In In In In In In In In In In In In In In In In In In In In In In In In In In In In In In In", "substrate_atoms": 80, "positions_from_the_learned_potential_A": [[2.91, 5.74, 6.98], [0.98, 7.26, 6.5], [2.51, 9.0, 7.77], [1.27, 11.3, 8.03], [4.72, 4.45, 8.19], [2.65, 0.14, 9.18], [0.04, 6.52, 8.62], [4.61, 8.47, 9.3], [1.61, 2.26, 8.99], [5.91, 10.43, 9.91], [3.03, 4.04, 9.95], [4.54, 12.38, 10.52], [1.52, 5.92, 10.5], [0.11, 1.72, 11.17], [2.96, 7.97, 11.29], [1.3, 9.92, 11.9], [4.32, 3.53, 11.94], [2.98, 11.85, 12.58], [5.96, 5.48, 12.58], [1.49, 1.13, 13.39], [4.47, 7.5, 13.39], [2.98, 2.99, 13.89], [5.96, 9.36, 13.89], [4.64, 11.3, 14.55], [1.66, 4.93, 14.55], [5.96, 0.5, 15.21], [2.98, 6.87, 15.21], [4.47, 2.36, 15.72], [1.49, 8.73, 15.72], [5.96, 4.38, 16.53], [2.98, 10.76, 16.53], [1.32, 12.7, 17.19], [4.3, 6.33, 17.19], [2.98, 1.89, 17.84], [5.96, 8.27, 17.84], [1.49, 3.92, 18.65], [4.47, 10.29, 18.65], [2.98, 5.78, 19.16], [5.96, 12.15, 19.16], [4.64, 1.35, 19.82], [1.66, 7.72, 19.82], [5.96, 3.29, 20.48], [2.98, 9.66, 20.48], [4.47, 5.15, 20.99], [1.49, 11.52, 20.99], [5.96, 7.17, 21.8], [2.98, 0.8, 21.8], [1.32, 2.74, 22.45], [4.3, 9.11, 22.45], [2.98, 4.68, 23.11], [5.96, 11.05, 23.11], [1.49, 6.7, 23.92], [4.47, 0.33, 23.92], [2.98, 8.56, 24.43], [5.96, 2.19, 24.43], [4.64, 4.13, 25.09], [1.66, 10.51, 25.09], [5.96, 6.07, 25.75], [2.98, 12.45, 25.75], [4.47, 7.94, 26.25], [1.49, 1.56, 26.25], [5.96, 9.96, 27.06], [2.98, 3.59, 27.06], [1.33, 5.54, 27.72], [4.3, 11.89, 27.75], [2.99, 7.47, 28.39], [0.03, 1.04, 28.37], [1.49, 9.49, 29.15], [4.52, 3.09, 29.13], [2.99, 11.31, 29.74], [0.0, 4.97, 29.67], [4.66, 6.92, 30.38], [1.68, 0.55, 30.37], [0.11, 8.87, 31.05], [3.06, 2.51, 30.97], [4.41, 10.6, 31.63], [1.52, 4.36, 31.5], [5.95, 12.68, 32.31], [4.21, 1.95, 33.05], [0.33, 3.63, 33.81], [0.97, 8.28, 45.34], [2.21, 9.87, 42.63], [0.42, 9.9, 39.98], [1.31, 8.23, 37.08], [3.19, 6.3, 32.55], [3.95, 9.87, 45.34], [5.19, 11.47, 42.63], [3.4, 11.49, 39.98], [4.45, 9.84, 37.28], [1.21, 8.29, 33.41], [0.97, 11.46, 45.34], [2.21, 0.31, 42.63], [0.42, 0.34, 39.98], [1.55, 11.41, 37.43], [4.03, 9.08, 34.12], [3.95, 0.31, 45.34], [5.19, 1.91, 42.63], [3.4, 1.93, 39.98], [4.6, 0.44, 37.5], [1.28, 10.97, 34.53], [0.97, 1.91, 45.34], [2.21, 3.5, 42.63], [0.42, 3.52, 39.98], [1.55, 1.91, 37.28], [4.28, 12.0, 34.89], [3.95, 3.5, 45.34], [5.19, 5.09, 42.63], [3.4, 5.12, 39.98], [4.54, 3.5, 37.32], [1.88, 1.17, 34.37], [0.97, 5.09, 45.34], [2.21, 6.69, 42.63], [0.42, 6.71, 39.98], [1.37, 5.07, 37.24], [3.26, 4.21, 34.71], [3.95, 6.68, 45.34], [5.19, 8.28, 42.63], [3.4, 8.3, 39.98], [4.14, 6.73, 37.35], [5.59, 6.31, 34.81]], "relaxed_positions_A": [[2.91, 5.74, 6.98], [0.98, 7.26, 6.5], [2.51, 9.0, 7.77], [1.27, 11.3, 8.03], [4.72, 4.45, 8.19], [2.65, 0.14, 9.18], [0.04, 6.52, 8.62], [4.61, 8.47, 9.3], [1.61, 2.26, 8.99], [5.91, 10.43, 9.91], [3.03, 4.04, 9.95], [4.54, 12.38, 10.52], [1.52, 5.92, 10.5], [0.11, 1.72, 11.17], [2.96, 7.97, 11.29], [1.3, 9.92, 11.9], [4.32, 3.53, 11.94], [2.98, 11.85, 12.58], [5.96, 5.48, 12.58], [1.49, 1.13, 13.39], [4.47, 7.5, 13.39], [2.98, 2.99, 13.89], [5.96, 9.36, 13.89], [4.64, 11.3, 14.55], [1.66, 4.93, 14.55], [5.96, 0.5, 15.21], [2.98, 6.87, 15.21], [4.47, 2.36, 15.72], [1.49, 8.73, 15.72], [5.96, 4.38, 16.53], [2.98, 10.76, 16.53], [1.32, 12.7, 17.19], [4.3, 6.33, 17.19], [2.98, 1.89, 17.84], [5.96, 8.27, 17.84], [1.49, 3.92, 18.65], [4.47, 10.29, 18.65], [2.98, 5.78, 19.16], [5.96, 12.15, 19.16], [4.64, 1.35, 19.82], [1.66, 7.72, 19.82], [5.96, 3.29, 20.48], [2.98, 9.66, 20.48], [4.47, 5.15, 20.99], [1.49, 11.52, 20.99], [5.96, 7.17, 21.8], [2.98, 0.8, 21.8], [1.32, 2.74, 22.45], [4.3, 9.11, 22.45], [2.98, 4.68, 23.11], [5.96, 11.05, 23.11], [1.49, 6.7, 23.92], [4.47, 0.33, 23.92], [2.98, 8.56, 24.43], [5.96, 2.19, 24.43], [4.64, 4.13, 25.09], [1.66, 10.51, 25.09], [5.96, 6.07, 25.75], [2.98, 12.45, 25.75], [4.47, 7.94, 26.25], [1.49, 1.56, 26.25], [5.96, 9.96, 27.06], [2.98, 3.59, 27.06], [1.33, 5.54, 27.71], [4.29, 11.88, 27.74], [2.99, 7.47, 28.4], [0.02, 1.05, 28.37], [1.49, 9.49, 29.15], [4.52, 3.1, 29.12], [2.99, 11.31, 29.74], [0.0, 4.98, 29.67], [4.67, 6.93, 30.39], [1.68, 0.55, 30.36], [0.12, 8.87, 31.05], [3.05, 2.5, 30.96], [4.41, 10.59, 31.62], [1.54, 4.38, 31.49], [5.98, 12.66, 32.31], [4.21, 1.94, 33.03], [0.29, 3.64, 33.77], [0.89, 8.29, 45.34], [2.13, 9.88, 42.63], [0.35, 9.91, 39.98], [1.34, 8.24, 37.1], [3.22, 6.29, 32.57], [3.87, 9.88, 45.34], [5.11, 11.48, 42.63], [3.33, 11.5, 39.98], [4.42, 9.87, 37.35], [1.23, 8.29, 33.44], [0.89, 11.47, 45.34], [2.13, 0.32, 42.63], [0.35, 0.35, 39.98], [1.51, 11.41, 37.46], [4.08, 9.02, 34.19], [3.87, 0.32, 45.34], [5.11, 1.92, 42.63], [3.33, 1.94, 39.98], [4.57, 0.46, 37.48], [1.28, 10.99, 34.57], [0.89, 1.92, 45.34], [2.13, 3.51, 42.63], [0.35, 3.53, 39.98], [1.52, 1.9, 37.31], [4.28, 11.97, 34.86], [3.87, 3.51, 45.34], [5.11, 5.1, 42.63], [3.33, 5.13, 39.98], [4.56, 3.5, 37.32], [1.89, 1.21, 34.4], [0.89, 5.1, 45.34], [2.13, 6.7, 42.63], [0.35, 6.72, 39.98], [1.43, 5.07, 37.29], [3.26, 4.22, 34.72], [3.87, 6.7, 45.34], [5.11, 8.29, 42.63], [3.33, 8.31, 39.98], [4.17, 6.74, 37.37], [5.68, 6.27, 34.88]], "largest_force_eV_per_A": 0.04}, "notes_on_the_results": {"known_limit": "The crystals have begun to react or mix, which the values include, where atoms have lost at least half of their shortest bonds to their own crystal and are bonded to the other: 1 In of In (from In to As). Against measurements of liquid metals on crystals with a gap, this method's works of separation did worse than predicting no change. They are those of ideal, clean faces, and can be many times the measured ones, above all on diamond, SiC and nitrides. Our DFT code often warns that a k-mesh, which is shifted off Γ, lacks the crystal's symmetry. For 107 bulk crystals with that warning, the HSE06 gaps were within 0.1 eV of VASP's. Its effect on the slabs is untested. ", "warnings": ["The Fermi level has reached r²SCAN's own conduction band, whose carriers hold it back, so the barriers are less sure. The edges are read just behind the relaxed atoms.", "The interface has rearranged, moving an atom of In in In by 2.6 Å. The work includes that, and another search could end elsewhere."]}, "run_times": ["structure search with the learned potential PET-MAD and D3 (120 atoms): 253 s on 16 vCPUs (AMD EPYC).", "r²SCAN+rVV10 potentials and edges of a bulk crystal in our DFT code (8 atoms): 8 s on 16 vCPUs (AMD EPYC).", "HSE06 band edges of a bulk crystal in our DFT code (8 atoms): 21 s on 16 vCPUs (AMD EPYC).", "r²SCAN+rVV10 relaxation of a slab in our DFT code, 3 runs (40 to 120 atoms): 127 to 288 s each on 16 vCPUs (AMD EPYC, Intel Xeon).", "r²SCAN+rVV10 single point of a slab in our DFT code (120 atoms): 239 s on 60 vCPUs (AMD EPYC).", "r²SCAN+rVV10 single point of a slab in our DFT code, 2 runs (40 to 80 atoms): 49 to 277 s each on 16 vCPUs (AMD EPYC, Intel Xeon)."]}